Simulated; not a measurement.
{"series": "Local modes of Y_Zr–H_i(0) across hosts", "what_changes": "the host", "about": "These values are gathered from the members' own records, and the series may have further members that aren't given here. A pair of members is compared in the methods that have both. The methods disagree on it if two put it in opposite orders, each by more than any stated margin, and it's otherwise too close to tell if one is within that margin. Signs are counted likewise. A percentage is null where the mean size is within the margin. Agreement between methods doesn't show that they're right.", "quantities": [{"quantity": "the harmonic wavenumber of the highest local vibrational mode of the defect's light atoms and their neighbours, in cm⁻¹", "methods_and_checks": ["Plane-wave PAW DFT in VASP, by finite displacements, in cells of 64 to 224 sites. Each method relaxes the defect itself, on one fixed lattice. A mode counts as local only outside the host's phonon bands, so a defect with none may still vibrate faster than one whose mode lies in a gap between them. Another method's value is for the mode that is highest in r²SCAN, though it may not be that method's own highest. It's r²SCAN's value times their ratio, which may be from a smaller cell or fewer k-points. A small v is a vacancy. For modes of H, r²SCAN passed a check against 43 measured lines, mostly stretches, in Si, Ge, III–V and II–VI compounds and oxides. Taking the anharmonic fundamental where one is given, it was 3.3% off on average and 12% at worst, and its changes between defects in one host were 15% off, with the right sign in all 61 that were over 3%. Ten of those stretches have only a harmonic value, which was 5% too high on average. With the same anharmonic shifts, HSE06 was about 4% off (mostly too high), PBEsol 6% (mostly too low) and RPBE 3%."], "members": [{"member": "Hf₀.₅Zr₀.₅O₂ in hafnia's polar orthorhombic form, with Hf and Zr in alternate (001) planes", "note": "In r²SCAN it lies 356% above the host's phonon bands. The light atom with the largest share is H (94%), which is nearest to O at 0.97 Å and Y at 2.44 Å.", "r²SCAN": 3574.0, "HSE06": 3652.0, "PBEsol": 3372.0, "RPBE": 3482.0}, {"member": "monoclinic ZrO₂", "note": "In r²SCAN it lies 340% above the host's phonon bands. The light atom with the largest share is H (94%), which is nearest to O at 0.97 Å and Zr at 2.37 Å.", "r²SCAN": 3547.0, "HSE06": 3609.0, "PBEsol": 3315.0, "RPBE": 3478.0}, {"member": "zircon, ZrSiO₄", "note": "In r²SCAN it lies 192% above the host's phonon bands. The light atom with the largest share is H (94%), which is nearest to O at 0.99 Å. Its form may be metastable in r²SCAN.", "r²SCAN": 3224.0, "HSE06": 3320.0, "PBEsol": 2876.0, "RPBE": 3061.0}], "agreement": {"margin": 10.0, "all methods": {"on_each_member's_sign": {"agree": 3, "disagree": 0}, "on_each_pair's_order": {"agree": 2, "disagree": 0, "too_close_to_tell": 1}}, "HSE06 against r²SCAN": {"on_each_member's_sign": {"agree": 3, "disagree": 0}, "on_each_pair's_order": {"agree": 3, "disagree": 0}, "mean_difference": 78.7, "mean_absolute_difference_as_percent_of_the_mean_size": 2.3, "mean_absolute_difference_in_changes_between_members_as_percent_of_their_mean_size": 9.7}, "PBEsol against r²SCAN": {"on_each_member's_sign": {"agree": 3, "disagree": 0}, "on_each_pair's_order": {"agree": 3, "disagree": 0}, "mean_difference": -261.0, "mean_absolute_difference_as_percent_of_the_mean_size": 7.6, "mean_absolute_difference_in_changes_between_members_as_percent_of_their_mean_size": 41.7}, "RPBE against r²SCAN": {"on_each_member's_sign": {"agree": 3, "disagree": 0}, "on_each_pair's_order": {"agree": 2, "disagree": 0, "too_close_to_tell": 1}, "mean_difference": -108.0, "mean_absolute_difference_as_percent_of_the_mean_size": 3.1, "mean_absolute_difference_in_changes_between_members_as_percent_of_their_mean_size": 26.9}}}]}